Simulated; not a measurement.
{"material": "amorphous Y₄₃Si₄₁Al₁₆ oxide", "family": "silicate, aluminate and oxynitride glasses", "design": {"Al": 16, "Mg": 0, "Sr": 0, "La": 0, "Y": 43, "Sc": 0, "Ta": 0, "Ti": 0, "nitrogen": 0}, "nominal_atomic_percent": {"Y": 15.9, "Si": 15.16, "Al": 5.92, "O": 63.03}, "method": "One small cell of this glass, which a learned potential quenched from the melt. r²SCAN in the DFT code relaxed the atoms without spin, in a cell whose volume the potential had set, and HSE06 was run on the result. A gap lies between a cell's highest filled and lowest empty levels at Γ, so tail and defect states count. The formation energy is from the elements' crystals and O₂ and N₂ molecules, with no correction. The quench is many orders of magnitude faster than any real melt's, and the glass has no hydrogen or pores, so a deposited film may be denser or lighter. This composition may crystallise or unmix when it is really melted.", "check_against_measurements": "None of these values has been checked against measurements.", "atoms_in_the_cell": {"Al": 5, "O": 51, "Si": 12, "Y": 13}, "shows_crystalline_order": false, "formation_energy_ev_per_atom": -3.348, "r2scan_gap_ev": 4.605, "hse06_gap_ev": 5.69, "relaxation": {"converged": true, "steps": 6, "energy_change_ev": -0.132, "largest_force_left_ev_per_angstrom": 0.04}, "structure_from_the_learned_potential": {"cubic_cell_side_angstrom": 10.269, "positions_angstrom": {"Al": [[2.749, 8.458, 1.793], [1.917, 5.446, 2.053], [5.249, 6.756, 3.353], [7.765, 9.804, 0.575], [7.866, 3.737, 5.564]], "O": [[5.694, 10.243, 3.749], [6.099, 7.303, 9.693], [2.233, 6.376, 8.142], [3.612, 1.997, 0.423], [7.906, 5.544, 5.823], [1.038, 6.244, 3.407], [3.237, 9.032, 0.128], [6.955, 8.361, 7.089], [8.914, 9.288, 9.635], [4.944, 5.148, 3.896], [2.183, 0.709, 8.314], [4.999, 2.772, 8.64], [9.764, 6.122, 8.473], [2.064, 8.084, 4.963], [2.744, 5.387, 5.185], [0.541, 6.364, 6.135], [5.77, 0.336, 7.036], [8.805, 2.99, 1.496], [0.859, 1.157, 6.156], [3.499, 4.588, 9.733], [4.17, 8.082, 3.11], [0.635, 1.356, 1.154], [6.593, 0.274, 9.789], [8.199, 6.094, 0.409], [0.766, 8.488, 7.871], [2.495, 4.066, 2.975], [9.067, 7.722, 4.174], [2.97, 6.663, 1.371], [6.701, 3.003, 6.712], [8.635, 0.422, 5.519], [4.668, 8.628, 5.476], [7.594, 4.191, 8.763], [3.831, 3.322, 5.682], [3.08, 10.026, 2.719], [0.532, 5.231, 1.028], [1.317, 3.271, 7.999], [8.273, 5.474, 3.228], [7.447, 8.338, 1.565], [10.171, 1.604, 3.611], [0.933, 8.514, 1.454], [5.909, 6.221, 1.81], [3.481, 0.436, 5.027], [5.434, 5.202, 7.758], [9.419, 3.019, 5.761], [5.732, 3.619, 0.673], [6.634, 7.351, 4.264], [4.274, 8.719, 7.955], [4.417, 2.741, 3.388], [9.862, 1.291, 8.485], [7.131, 2.887, 4.226], [8.474, 0.393, 1.993]], "Si": [[1.606, 6.557, 4.901], [4.397, 3.327, 10.151], [9.558, 1.661, 2.036], [4.187, 9.548, 4.003], [8.023, 6.49, 4.467], [0.724, 6.855, 7.697], [6.887, 6.967, 0.794], [9.79, 1.559, 5.227], [5.459, 8.989, 6.838], [6.197, 3.784, 8.038], [0.983, 1.726, 7.754], [3.691, 4.124, 4.208]], "Y": [[4.445, 0.336, 9.324], [3.084, 4.452, 7.393], [2.606, 1.823, 2.387], [5.37, 1.791, 5.178], [7.99, 0.111, 7.897], [9.576, 4.215, 9.885], [7.701, 9.444, 3.846], [9.717, 6.966, 1.985], [6.728, 3.997, 2.459], [3.849, 6.915, 9.621], [0.784, 9.767, 9.891], [7.543, 6.419, 8.118], [2.418, 9.459, 6.507]]}}, "structure_relaxed_by_dft": {"cubic_cell_side_angstrom": 10.269, "positions_angstrom": {"Al": [[2.741, 8.426, 1.743], [1.96, 5.428, 2.04], [5.267, 6.755, 3.401], [7.775, 9.772, 0.589], [7.856, 3.756, 5.568]], "O": [[5.72, 10.214, 3.739], [6.149, 7.275, 9.718], [2.216, 6.356, 8.137], [3.627, 1.992, 0.443], [7.881, 5.566, 5.852], [1.091, 6.242, 3.394], [3.194, 8.991, 0.063], [6.924, 8.387, 7.094], [8.907, 9.281, 9.629], [5.02, 5.138, 3.953], [2.184, 0.726, 8.291], [4.984, 2.783, 8.643], [9.746, 6.164, 8.46], [1.996, 8.108, 4.97], [2.81, 5.448, 5.177], [0.556, 6.315, 6.124], [5.713, 0.351, 7.06], [8.828, 2.968, 1.462], [0.85, 1.182, 6.143], [3.431, 4.562, 9.734], [4.136, 8.033, 3.152], [0.678, 1.319, 1.204], [6.572, 0.222, 9.818], [8.223, 6.048, 0.469], [0.798, 8.486, 7.83], [2.549, 4.073, 2.984], [9.075, 7.706, 4.213], [2.991, 6.653, 1.34], [6.644, 3.057, 6.695], [8.615, 0.448, 5.548], [4.602, 8.704, 5.495], [7.579, 4.21, 8.743], [3.787, 3.297, 5.652], [3.185, 10.001, 2.567], [0.562, 5.224, 1.03], [1.267, 3.271, 8.015], [8.24, 5.462, 3.273], [7.506, 8.303, 1.584], [10.124, 1.64, 3.634], [0.924, 8.486, 1.435], [5.91, 6.228, 1.844], [3.428, 0.479, 4.856], [5.391, 5.233, 7.79], [9.401, 3.039, 5.832], [5.697, 3.692, 0.653], [6.643, 7.392, 4.293], [4.274, 8.693, 7.97], [4.513, 2.782, 3.359], [9.856, 1.251, 8.48], [7.169, 2.858, 4.235], [8.502, 0.383, 1.982]], "Si": [[1.621, 6.557, 4.899], [4.376, 3.333, 10.153], [9.585, 1.655, 2.035], [4.193, 9.548, 3.933], [8.01, 6.493, 4.487], [0.724, 6.858, 7.669], [6.914, 6.935, 0.828], [9.758, 1.596, 5.248], [5.426, 9.006, 6.846], [6.165, 3.816, 8.043], [0.96, 1.723, 7.752], [3.736, 4.143, 4.208]], "Y": [[4.415, 0.32, 9.328], [3.039, 4.437, 7.376], [2.681, 1.798, 2.458], [5.382, 1.8, 5.156], [7.956, 0.121, 7.928], [9.564, 4.262, 9.899], [7.743, 9.449, 3.851], [9.734, 6.936, 2.038], [6.7, 3.974, 2.472], [3.872, 6.872, 9.587], [0.799, 9.738, 9.874], [7.524, 6.435, 8.096], [2.424, 9.507, 6.445]]}}, "run_times": ["a learned potential's quench at 7 K/ps in LAMMPS, 4 melts to a run, 4 runs (403 atoms): 2,649 to 4,757 s each on 4 vCPUs (AMD EPYC, Intel Xeon).", "a learned potential's quench of 6 small cells in LAMMPS (81 atoms): 283 s on 4 vCPUs (AMD EPYC).", "r²SCAN relaxation, 6 runs (79 to 81 atoms): 26 to 73 s each on 16 vCPUs (AMD EPYC, Intel Xeon).", "r²SCAN single point, 6 runs (79 to 81 atoms): 6 to 20 s each on 16 vCPUs (AMD EPYC, Intel Xeon).", "HSE06 single point, 6 runs (79 to 81 atoms): 12 to 41 s each on 16 vCPUs (AMD EPYC, Intel Xeon)."]}